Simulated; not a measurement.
{"property": "how strain changes a point defect's energies", "host": "α-quartz", "formula": "SiO2", "defect": "C on a site of Si paired with Sn on a site of Si", "symbol": "C_Si–Sn_Si", "method": "Plane-wave PAW DFT, in a supercell of 144 sites with one k-point away from Γ, Gaussian smearing of 0.01 eV and no symmetry, at 0 K and without vibrations, dispersion or spin–orbit coupling. Each charge starts from its own lowest site, structure and spin, which a search of many sites, rebonded shapes and random moves had found in r²SCAN and HSE06, without strain and with an older build. HSE06 relaxed the atoms to 0.005 eV/Å without strain, and to 0.01 at each strain of the series. DD-r²SCAN and r²SCAN each moved the atoms again, without strain. Each method has its own lattice and elastic constants, and its cutoff's middle is 510 eV in HSE06, 570 eV in DD-r²SCAN and 570 eV in r²SCAN. DD-r²SCAN is a dielectric-dependent global hybrid on r²SCAN, whose 41.7% of exact exchange is the inverse of r²SCAN's optical permittivity. G₀W₀ gives only the slope of the host's gap, on r²SCAN's orbitals and lattice and among 4×4×2 k-points, and warned that its gap or screening isn't converged. Each relaxed cell was searched for lower electronic states, with an open shell's net spin held. A strained one starts from the unstrained structure and magnetic order, so another form may come lower under strain. Dipoles come from the stress less the perfect supercell's, averaged over the defect's own symmetry. Charged formation energies have Kumagai and Oba's correction, with r²SCAN's static permittivity and its slope in the strain. Their dipoles take the band edge's own slope, in place of the program's estimated offset.", "known_error": "Against measurements, and as a share of their mean size, HSE06 missed the volumes of 12 dopants in Si, Ge, GaAs and diamond by 20% on average, the pressure shifts of 16 levels in Si, Ge, GaAs and InP by 19%, and the traceless dipoles of 6 defects in Si and diamond by 26%, with every clear sign right. Most of those levels' shifts are largely the band's own. No other host was checked, and so no oxide or nitride.", "definitions": "Strain and stress are positive in tension. The conventional cell's a lies along x and its b in the plane of x and y, and tensors are listed as xx, yy, zz, yz, xz and xy. The elastic dipole is minus the formation energy's slope in the strain, with the atoms' chemical potentials fixed. The relaxation volume is that energy's slope in the pressure, where 1 Å³ is 6.24 meV/GPa. It's the crystal's change of volume at a fixed number of sites. An atom's listed neighbours are only its nearest, and may leave out bonds that are over about a tenth longer. A charged defect's values depend on where its electrons go, and have the Fermi level tied to the valence band's top unless they name the conduction band. Where a strain splits either edge, dipoles and slopes take its mean, while the series takes the highest valence state and the lowest conduction one. Under biaxial strain the crystal is a film on the named plane with a free face, and under uniaxial stress a bar along the named direction with free sides, both by linear elasticity. Slopes are for the printed orientation under each equivalent plane or direction. The series takes at each sign the one that lowers the energy most, as if the defect could turn. Each charge is oriented and turned by itself, so the difference of two charges' printed slopes needn't be a level's. The values hold only for the printed form and its copies under the host's symmetry. Any form on an unlike site or along an unlike bond wasn't strained, though it can lie close in energy and have slopes of the other sign.", "notes": ["In this host relaxation volumes, and the slopes that follow from them, can depend on the supercell's size. In r²SCAN a larger supercell changed 5 of 14 tested states' relaxation volumes in this host by 12 to 26%.", "A charged state's volume from the pressure series' energies is rough in this host. A level that involves a strongly relaxed state can depend on the cell. ", "By the search it can also take the charge -2 and -1, at which it wasn't strained.", "All the methods share a supercell and k-point that needn't have the host's symmetry. Where an unpaired electron has nearly equal orbitals to choose from, that can pick one or turn the dipole."], "host_crystal": {"space_group": "P3_221", "a_b_c_Å": {"HSE06": [4.982, 4.982, 5.467], "DD-r²SCAN": [4.904, 4.904, 5.392], "r²SCAN": [4.919, 4.919, 5.416]}, "volume_per_atom_Å3": {"HSE06": 13.06, "DD-r²SCAN": 12.48, "r²SCAN": 12.61}, "bulk_modulus_GPa": {"HSE06": 32, "DD-r²SCAN": 36, "r²SCAN": 38}, "elastic_constants_in_HSE06_GPa": {"C11": 87, "C12": -3, "C13": 7, "C14": 20, "C24": -20, "C33": 94, "C44": 55, "C56": 20, "C66": 45}, "band_gap_eV": {"HSE06": 7.7, "DD-r²SCAN": 10.63, "r²SCAN": 6.61}, "gap_under_pressure_meV_per_GPa": {"HSE06": 105.0, "DD-r²SCAN": 129.0, "r²SCAN": 93.1, "G₀W₀": 77.2}, "dipole_to_add_per_unit_charge_for_the_conduction_band_in_HSE06_eV": [3.5, 3.5, 3.0, 0.0, 0.0, 0.0]}, "states": [{"charge": 1, "net_spin_μB": 1, "structure_in_HSE06": {"point_group_within_0.04_Å": "1", "in_words": "One Sn has 4 O at 1.89 to 2.00 Å, and lies on a site of Si, which in the perfect crystal has 4 neighbours at a mean 1.61 Å. One C lies between the sites, with 3 O at 1.26 to 1.29 Å. A site of Si, which in the perfect crystal has 4 neighbours at a mean 1.61 Å, is empty, with 3 O at 1.46 to 1.58 Å and 1 O at 1.78 Å from its middle. The host's other largest moves are O by 0.58 Å, O by 0.47 Å, O by 0.31 Å and O by 0.31 Å. The largest moments, in μB, are 0.87 on O.", "nearest_atoms_Å": ["Sn -1.02 1.14 -1.37", "C 0.42 -0.37 1.01", "O 0.01 0.54 0.24", "O -0.38 -1.15 1.65", "O 1.68 -0.47 1.18", "O 0.58 -1.99 -0.99", "O -2.11 -0.26 -2.01", "O -2.12 2.52 -0.70", "O 0.19 1.77 -2.69", "O -2.54 -2.67 -2.73"]}, "Bader_charges_and_volumes_in_HSE06": "Sn +2.65 e and 12.7 Å³; C +2.50 e and 2.5 Å³; the perfect host's O -1.68 e and 18.2 Å³; the perfect host's Si +3.35 e and 2.7 Å³", "elastic_dipole_eV": {"HSE06": [-7.3, 4.8, 1.4, 2.7, -1.5, -0.3], "DD-r²SCAN": [-7.0, 4.5, 2.2, 2.7, -1.3, 0.1], "r²SCAN": [-6.3, 4.3, 2.6, 2.7, -0.7, 0.6]}, "relaxation_volume_Å3": {"HSE06": -2.5, "DD-r²SCAN": -1.2, "r²SCAN": 0.0}, "relaxation_volume_with_the_Fermi_level_at_the_conduction_band_Å3": {"HSE06": 14.3, "DD-r²SCAN": 19.5, "r²SCAN": 14.9}, "slopes_of_the_formation_energy": {"meV_per_%_of_biaxial_strain": {"(0 0 1)": {"HSE06": 27, "DD-r²SCAN": 29, "r²SCAN": 25}}, "meV_per_%_of_strain_under_uniaxial_stress": {"[1 0 0]": {"HSE06": 86, "DD-r²SCAN": 89, "r²SCAN": 82}, "[1 1 0]": {"HSE06": -26, "DD-r²SCAN": -32, "r²SCAN": -33}, "[0 1 0]": {"HSE06": -21, "DD-r²SCAN": -20, "r²SCAN": -17}}}}, {"charge": 0, "net_spin_μB": 0, "structure_in_HSE06": {"point_group_within_0.1_Å": "1", "in_words": "One Sn has 4 O at 1.91 to 1.94 Å, and lies 0.28 Å from a site of Si, which in the perfect crystal has 4 neighbours at a mean 1.61 Å. One C has 4 O at 1.38 to 1.39 Å, and lies 0.20 Å from a site of Si, which in the perfect crystal has 4 neighbours at a mean 1.61 Å. The host's other largest moves are O by 0.61 Å, O by 0.36 Å, O by 0.36 Å and O by 0.35 Å.", "nearest_atoms_Å": ["Sn 0.48 -1.13 -0.88", "C -0.54 1.09 0.88", "O -0.92 2.34 0.39", "O -0.74 0.17 -0.12", "O -1.28 0.74 1.99", "O 0.80 1.15 1.25", "O -0.61 -2.47 -1.71", "O 1.66 -1.91 0.40", "O 1.62 -0.51 -2.28", "O 2.01 2.09 3.51"]}, "Bader_charges_and_volumes_in_HSE06": "Sn +2.63 e and 12.6 Å³; C +2.30 e and 2.2 Å³", "elastic_dipole_eV": {"HSE06": [-8.6, 1.0, -4.6, 0.1, -0.8, 1.4], "DD-r²SCAN": [-8.0, 1.7, -3.8, 0.1, -0.7, 1.3], "r²SCAN": [-7.3, 1.7, -3.2, 0.1, -0.8, 1.0]}, "relaxation_volume_Å3": {"HSE06": -20.2, "DD-r²SCAN": -14.9, "r²SCAN": -12.2}, "slopes_of_the_formation_energy": {"meV_per_%_of_biaxial_strain": {"(0 0 1)": {"HSE06": 69, "DD-r²SCAN": 57, "r²SCAN": 49}}, "meV_per_%_of_strain_under_uniaxial_stress": {"[1 0 0]": {"HSE06": 83, "DD-r²SCAN": 80, "r²SCAN": 73}, "[1 1 0]": {"HSE06": -7, "DD-r²SCAN": -20, "r²SCAN": -19}, "[0 1 0]": {"HSE06": 23, "DD-r²SCAN": 12, "r²SCAN": 7}}}}], "levels": [{"transition": "(+1/0)", "notes": ["These charges' lowest forms are different centres, on unlike sites, along unlike axes or with their parts exchanged. So this level and its shifts hold only if the defect can move from one to the other."], "above_the_valence_band_eV": {"HSE06": 0.96, "DD-r²SCAN": 2.66, "r²SCAN": 0.09}, "growth_of_its_distance_from_the_valence_band_meV_per_GPa": {"HSE06": -110, "DD-r²SCAN": -86, "r²SCAN": -77}, "growth_of_its_distance_from_the_conduction_band_meV_per_GPa": {"HSE06": 215, "DD-r²SCAN": 215, "r²SCAN": 170}}], "agreement_of_the_methods": "Each of the defect's volumes and slopes has 3 methods. Of the 13 that aren't close to zero, they differ on the sign of 1 (the volume of the charge +1), and their range is a median 26% of the largest size. They agree on the order of the charges' volumes.", "series_in_HSE06": {"hydrostatic_pressure": {"volume_change_%": [-1.5, 0.0, 1.5], "pressure_GPa": [0.52, 0.0, -0.45], "band_gap_eV": [7.754, 7.702, 7.649], "charge_+1": {"change_in_formation_energy_meV": [-5, 0, 13], "the_same_at_the_conduction_band_meV": [46, 0, -40], "mean_distance_from_Sn_to_its_4_nearest_O_Å": [1.918, 1.919, 1.919], "mean_distance_from_C_to_its_3_nearest_O_Å": [1.273, 1.273, 1.273]}, "charge_0": {"change_in_formation_energy_meV": [-58, 0, 65], "mean_distance_from_Sn_to_its_4_nearest_O_Å": [1.917, 1.918, 1.919], "mean_distance_from_C_to_its_4_nearest_O_Å": [1.384, 1.385, 1.385]}, "(+1/0)_between_different_centres_above_the_valence_band_eV": [0.907, 0.959, 1.011]}, "biaxial_strain_on_(0 0 1)": {"strain_%": [-2.0, -1.0, 0.0, 1.0, 2.0], "stress_GPa": [-1.82, -0.88, 0.0, 0.78, 1.53], "volume_change_per_unit_strain": 1.85, "band_gap_eV": [7.834, 7.768, 7.702, 7.633, 7.55], "rise_of_the_valence_top_beyond_its_mean_slope_meV": [-1, -1, 0, 4, 21], "charge_+1": {"change_in_formation_energy_meV": [-60, -28, 0, 30, 76], "the_same_at_the_conduction_band_meV": [72, 38, 0, -39, -76], "mean_distance_from_Sn_to_its_4_nearest_O_Å": [1.917, 1.918, 1.919, 1.919, 1.92], "mean_distance_from_C_to_its_3_nearest_O_Å": [1.272, 1.273, 1.273, 1.273, 1.274]}, "charge_0": {"change_in_formation_energy_meV": [-130, -67, 0, 73, 157], "mean_distance_from_Sn_to_its_4_nearest_O_Å": [1.917, 1.917, 1.918, 1.919, 1.919], "mean_distance_from_C_to_its_4_nearest_O_Å": [1.383, 1.384, 1.385, 1.385, 1.386]}, "(+1/0)_between_different_centres_above_the_valence_band_eV": [0.89, 0.92, 0.959, 1.003, 1.041]}, "uniaxial_stress_along_[1 0 0]_unless_another_is_named": {"strain_%": [-1.0, 0.0, 1.0], "stress_GPa": [-0.8, 0.0, 0.8], "volume_change_per_unit_strain": 0.89, "band_gap_eV": [7.733, 7.702, 7.657], "rise_of_the_valence_top_beyond_its_mean_slope_meV": [0, 0, 13], "charge_+1": {"direction": ["[1 0 0]", null, "[1 1 0]"], "change_in_formation_energy_meV": [-86, 0, -15], "the_same_at_the_conduction_band_meV": [-55, 0, -60], "mean_distance_from_Sn_to_its_4_nearest_O_Å": [1.919, 1.919, 1.919], "mean_distance_from_C_to_its_3_nearest_O_Å": [1.273, 1.273, 1.273]}, "charge_0": {"direction": ["[1 0 0]", null, "[1 1 0]"], "change_in_formation_energy_meV": [-81, 0, -7], "mean_distance_from_Sn_to_its_4_nearest_O_Å": [1.918, 1.918, 1.918], "mean_distance_from_C_to_its_4_nearest_O_Å": [1.384, 1.385, 1.385]}, "(+1/0)_between_different_centres_above_the_valence_band_eV": [0.964, 0.959, 0.967]}}, "run_times": ["HSE06 relaxation and search for lower states of the perfect supercell, in the DFT code (144 atoms): 24 s on one H200.", "HSE06 relaxation and search for lower states, in the DFT code, 2 runs (144 atoms): 25 to 41 s each on one H100.", "HSE06 relaxations and searches for lower states under strain of the perfect supercell, in the DFT code, 2 runs (144 atoms): 36 to 37 s each on one H100.", "HSE06 relaxations and searches for lower states under strain of the perfect supercell, in the DFT code, 2 runs (144 atoms): 39 to 68 s each on one H200.", "HSE06 relaxations and searches for lower states under strain, in the DFT code, 2 runs (144 atoms): 144 to 241 s each on one H100.", "DD-r²SCAN relaxation and search for lower states of the perfect supercell, in the DFT code (144 atoms): 47 s on one H200.", "DD-r²SCAN relaxation and search for lower states, in the DFT code, 2 runs (144 atoms): 40 to 73 s each on one H100.", "r²SCAN relaxation and search for lower states of the perfect supercell, in the DFT code (144 atoms): 97 s on 8 vCPUs (AMD EPYC).", "r²SCAN relaxation and search for lower states, in the DFT code, 2 runs (144 atoms): 123 to 371 s each on 8 vCPUs (AMD EPYC 9755)."]}